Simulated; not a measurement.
{"material": "R-3 Pd₂₀Te₇(01-12) on Pnma YScO₃(001)", "family": "metals on semiconductors and insulators", "design": {"substrate": "YScO3", "film": "Pd20Te7", "fit": 1}, "method": "One abrupt interface between two stoichiometric slabs in vacuum, at 0 K, with the film strained to the substrate. Indices are on the axes of each space group's standard setting. Each crystal was relaxed beforehand in r²SCAN+rVV10 in VASP. The learned potential PET-MAD ranked its faces and endings, and with D3 chose the arrangement, and but for magnetic metals and some other magnets set the film's thinning and inner displacements and each slab's far face, which DFT holds as they are. r²SCAN+rVV10 in our DFT code (PAW, 480 eV, dipole correction) relaxed up to 6 Å on each side of the interface, and the same atoms of each slab alone, for up to three pairs of endings. The values are those of the pair with the highest work of separation less the cost of its two cuts, which is the potential's less what the bare slabs gain in DFT. Band edges are those of the unstrained bulk crystals in HSE06, plus any spin–orbit shift from r²SCAN in VASP, lined up by the atoms' potentials in each slab's middle, and followed to the interface along any field there.", "check_against_measurements": {"summary": "The barriers were compared with published measurements on 249 pairs, whatever face was measured and with a pair's two barriers related by its measured gap, and were 0.45 eV off for electrons and 0.53 for holes (root mean square), with the largest misses on wide gaps. Their differences between two substrates under one metal beat predicting none, though for electrons only narrowly without the gaps of over 5 eV, but those between two metals on one substrate didn't: they were 0.44 eV off against 0.38, though 70% of those measured at 0.2 eV or more had the right sign. The works were compared with those of 62 pairs, mostly from liquid drops on ceramics or glass and then raised by 28% (the median by which the solid metals' calculated surface energies exceed their liquids' measured surface tensions), and were 0.76 J/m² too high on average, most of all on nitrides, SiC and diamond, and their differences were worse than predicting none (1.04 against 0.54 J/m²). The dipole is unchecked. Where two metals' barriers were calculated to differ by 0.65 eV or more, the measured difference was typically a third of that, so a ranking of metals is the calculation's, and may not hold in real contacts. The 25 electron barriers that were calculated at 0.6 eV or less, with 1.5 eV or more for holes, were 0.5 eV too low on average. About a fifth of the library was added after this comparison: most of its magnets, ordered alloys and semimetals, every crystal of over 24 atoms, and those with Pr, Nd or a noble gas. Eleven electron barriers with those metals, seven of them Cr's, were then 0.77 eV off, or 0.43 without Cr on BN, which was 2.2 eV too low. Three more were stopped unfinished.", "properties": {"electron barrier": {"bar": "missed, with an error in a change of substrate of 0.63 eV, against a bar of 0.40 and 1.31 for predicting no change", "least_change_taken_as_resolved": "0.65 eV"}, "hole barrier": {"bar": "missed, with an error in a change of substrate of 0.80 eV, against a bar of 0.40 and 1.71 for predicting no change", "least_change_taken_as_resolved": "0.8 eV"}}, "failed": {"a barrier's change between two metals on one substrate": "an error of 0.44 eV, against a bar of 0.40 and 0.38 for predicting no change", "work of separation": "an error in a change of 1.04 J/m², against a bar of 0.45 and 0.54 for predicting no change"}}, "known_limit": "Against measurements of liquid metals on crystals with a gap, this method's works of separation did worse than predicting no change. They are those of ideal, clean faces, and can be many times the measured ones, above all on diamond, SiC and nitrides.", "warnings": ["Only those faces of Pd₂₀Te₇ that have small cells were tried, so it may have one of lower energy.", "Nothing tests how far the two crystals would react in time, or whether this interface could be grown. Other faces, endings or oxygen contents can give very different values."], "substrate": {"formula": "YScO3", "space_group": "Pnma", "lattice_lengths_A": [5.715, 7.888, 5.417], "face": "(001)", "cells_in_the_ending": 1, "outer_planes_before_relaxing": "O₂, O at 0.3 Å, Y₂Sc₂ at 1.0 Å, O at 1.7 Å", "on_the_relaxed_bare_face": "each element's outermost atom lies at a depth of 0.0 Å for O, 0.5 Å for Y and 0.8 Å for Sc", "hse06_gap_eV": 6.3, "r2scan_rvv10_gap_without_spin_orbit_coupling_eV": 5.03, "spin_orbit_coupling_included": true, "bare_ionisation_energy_eV": 6.74, "bare_electron_affinity_eV": 0.44}, "film": {"formula": "Pd20Te7", "space_group": "R-3", "lattice_lengths_A": [11.879, 11.879, 11.262], "face": "(01-12)", "cells_in_the_ending": 1, "outer_planes_before_relaxing": "Pd, PdTe at 0.6 Å, Pd₃Te at 1.1 Å, Pd₂ at 1.5 Å", "on_the_relaxed_bare_face": "each element's outermost atom lies at a depth of 0.0 Å for Pd and 0.3 Å for Te", "note": "The lattice lengths are the unstrained crystal's, and the bare levels the strained film's.", "bare_work_function_eV": 4.66}, "fit": "1 cell of Pd₂₀Te₇(01-12) on 2 of YScO₃(001), with [01-1-1] along [010], in 90.2 Å² and 221 atoms; the film is strained by +0.9% and −3.8% in the plane and +2.6% along its normal", "values": {"electron_barrier_eV": 3.79, "hole_barrier_eV": 2.51, "work_of_separation_J_per_m2": 1.19, "shortest_distance_across_A": 2.03, "interface_dipole_eV": 0.43}, "standard_errors": {}, "definitions": {"electron_barrier_eV": "The substrate's conduction edge less the Fermi level.", "hole_barrier_eV": "The Fermi level less the substrate's valence edge.", "work_of_separation_J_per_m2": "The energy to part the interface into two relaxed slabs, with the film still strained.", "shortest_distance_across_A": "The shortest distance between an atom of the substrate and one of the film.", "interface_dipole_eV": "How far joining raises the film's levels against the substrate's, from where a common vacuum level puts them."}, "search": ["the learned potential PET-MAD, with D3's dispersion, relaxed 48 placings of 3 pairs of endings, and has a work of separation of 1.27 J/m² for this one", "YScO₃ ends, before relaxing and in one cell of its face, in O₂, O at 0.3 Å, Y₂Sc₂ at 1.0 Å, O at 1.7 Å", "Pd₂₀Te₇ ends, before relaxing and in one cell of its face, in Pd, PdTe at 0.6 Å, Pd₃Te at 1.1 Å, Pd₂ at 1.5 Å"], "other_endings": ["in the same DFT with Pd₂₀Te₇ ending in PdTe, Pd₃Te at 0.6 Å, Pd₂ at 1.1 Å, Pd₃Te at 1.5 Å, which ranks 0.08 J/m² behind: electron barrier 3.86 eV, hole barrier 2.45 eV, dipole +0.47 eV and work of separation 1.04 J/m², with a bare work function of 4.77 eV for Pd₂₀Te₇ and Pd–O nearest across (its joined cell's furthest atom, of O, moved 0.66 Å)", "in the same DFT with Pd₂₀Te₇ ending in PdTe, Pd₂Te at 0.3 Å, Pd₂ at 0.8 Å, Pd₃Te at 1.2 Å, which ranks 0.21 J/m² behind: electron barrier 3.95 eV, hole barrier 2.35 eV, dipole +0.40 eV and work of separation 0.98 J/m², with a bare work function of 4.79 eV for Pd₂₀Te₇ and Pd–O nearest across (its joined cell's furthest atom, of Pd, moved 0.73 Å)"], "bonding": "shortest distance across 2.03 Å (Pd–O, the film's atom first); contacts within 1.17 times their covalent radii and 0.7 Å of both atoms' shortest: Pd–O 5.5 per nm² at 2.03–2.31 Å, Te–Sc 2.2 per nm² at 3.20–3.23 Å, Pd–Y 3.3 per nm² at 3.42–3.50 Å, Te–Y 2.2 per nm² at 3.43–3.72 Å, Pd–Sc 1.1 per nm² at 3.50 Å", "structure": {"cell_A": [[0.0, 7.888, 0.0], [-11.43, 0.0, 0.0], [0.0, 0.0, 48.0]], "symbols": "O O O Y Sc Sc Y O O O O O O Y Sc Sc Y O O O O O O Y Sc Sc Y O O O O O O Y Sc Sc Y O O O O O O Y Sc Sc Y O O O O O O Y Sc Sc Y O O O O O O Y Sc Sc Y O O O O O O Y Sc Sc Y O O O O O O Y Sc Sc Y O O O O O O Y Sc Sc Y O O O O O O Y Sc Sc Y O O O O O O Y Sc Sc Y O O O O O O Y Sc Sc Y O O O O O O Y Sc Sc Y O O O Te Pd Te Pd Pd Pd Pd Te Pd Pd Pd Pd Te Pd Pd Pd Pd Te Pd Pd Pd Pd Te Pd Te Pd Pd Te Pd Te Pd Pd Pd Pd Te Pd Pd Pd Pd Te Pd Pd Pd Pd Te Pd Pd Pd Pd Te Pd Te Pd Pd Te Pd Te Pd Pd Pd Pd Te Pd Pd Pd Pd Te Pd Pd Pd Pd Te Pd Pd Pd Pd Te Pd Te Pd Pd", "substrate_atoms": 140, "positions_from_the_learned_potential_A": [[-3.63, 3.76, 7.21], [-3.62, 0.18, 7.21], [-5.39, 5.92, 7.48], [-2.64, 1.97, 7.95], [-5.49, 7.85, 8.0], [-5.49, 3.98, 8.0], [-3.11, 5.92, 7.98], [-0.37, 1.97, 8.25], [-1.65, 4.49, 9.07], [-1.65, 7.34, 9.07], [-4.63, 4.36, 9.76], [-4.63, 7.46, 9.76], [-3.18, 1.97, 10.03], [-0.36, 5.91, 10.54], [-2.81, 7.87, 10.7], [-2.81, 3.96, 10.7], [-5.33, 1.97, 10.81], [-2.52, 5.92, 11.4], [-1.1, 3.38, 11.74], [-1.1, 0.57, 11.74], [-3.96, 3.41, 12.37], [-3.96, 0.53, 12.37], [-5.39, 5.92, 12.7], [-2.49, 1.97, 13.3], [-5.71, 0.0, 13.4], [-5.71, 3.94, 13.4], [-3.22, 5.92, 13.5], [-0.33, 1.97, 14.1], [-1.76, 4.48, 14.43], [-1.76, 7.36, 14.43], [-4.61, 4.48, 15.08], [-4.61, 7.36, 15.08], [-3.18, 1.97, 15.41], [-0.36, 5.92, 16.01], [-2.86, 0.0, 16.11], [-2.86, 3.94, 16.11], [-5.35, 1.97, 16.21], [-2.53, 5.92, 16.81], [-1.1, 3.41, 17.13], [-1.1, 0.53, 17.13], [-3.96, 3.41, 17.79], [-3.96, 0.53, 17.79], [-5.39, 5.92, 18.11], [-2.49, 1.97, 18.71], [-5.71, 0.0, 18.82], [-5.71, 3.94, 18.82], [-3.22, 5.92, 18.92], [-0.33, 1.97, 19.52], [-1.76, 4.48, 19.84], [-1.76, 7.36, 19.84], [-4.58, 4.51, 20.46], [-4.59, 7.31, 20.46], [-3.21, 1.97, 20.83], [-0.37, 5.91, 21.38], [-2.9, 0.01, 21.5], [-2.89, 3.94, 21.52], [-5.37, 2.0, 21.67], [-2.55, 5.92, 22.18], [-1.09, 3.41, 22.49], [-1.1, 0.51, 22.47], [-4.08, 3.41, 23.18], [-4.08, 0.56, 23.17], [-5.45, 5.95, 23.76], [-2.54, 1.95, 24.1], [-5.93, 0.07, 24.23], [-5.97, 3.96, 24.22], [-3.19, 5.93, 24.25], [-0.22, 1.93, 24.81], [-1.99, 4.17, 24.83], [-2.03, 7.64, 24.87], [-9.34, 3.76, 7.21], [-9.34, 0.18, 7.21], [-11.1, 5.92, 7.48], [-8.35, 1.97, 7.95], [-11.21, 7.85, 8.0], [-11.21, 3.98, 8.0], [-8.82, 5.92, 7.98], [-6.08, 1.97, 8.25], [-7.37, 4.49, 9.07], [-7.36, 7.34, 9.07], [-10.35, 4.36, 9.76], [-10.34, 7.46, 9.76], [-8.9, 1.97, 10.03], [-6.07, 5.91, 10.54], [-8.53, 7.87, 10.7], [-8.53, 3.96, 10.7], [-11.05, 1.97, 10.81], [-8.23, 5.92, 11.4], [-6.82, 3.38, 11.74], [-6.82, 0.57, 11.74], [-9.67, 3.41, 12.37], [-9.67, 0.53, 12.37], [-11.1, 5.92, 12.7], [-8.21, 1.97, 13.3], [0.0, 0.0, 13.4], [0.0, 3.94, 13.4], [-8.94, 5.92, 13.5], [-6.04, 1.97, 14.1], [-7.47, 4.48, 14.43], [-7.47, 7.36, 14.43], [-10.33, 4.48, 15.08], [-10.33, 7.36, 15.08], [-8.9, 1.97, 15.41], [-6.08, 5.92, 16.01], [-8.57, 0.0, 16.11], [-8.57, 3.94, 16.11], [-11.07, 1.97, 16.21], [-8.25, 5.92, 16.81], [-6.82, 3.41, 17.13], [-6.82, 0.53, 17.13], [-9.67, 3.41, 17.79], [-9.67, 0.53, 17.79], [-11.1, 5.92, 18.11], [-8.21, 1.97, 18.71], [0.0, 0.0, 18.82], [0.0, 3.94, 18.82], [-8.94, 5.92, 18.92], [-6.04, 1.97, 19.52], [-7.47, 4.48, 19.84], [-7.47, 7.36, 19.84], [-10.32, 4.49, 20.48], [-10.33, 7.36, 20.49], [-8.88, 1.97, 20.82], [-6.08, 5.91, 21.45], [-8.57, 0.04, 21.52], [-8.58, 3.91, 21.54], [-11.05, 1.95, 21.64], [-8.28, 5.92, 22.14], [-6.71, 3.65, 22.39], [-6.73, 0.36, 22.43], [-9.78, 3.32, 23.14], [-9.72, 0.45, 23.24], [-11.12, 5.89, 23.6], [-8.58, 1.97, 24.62], [-0.18, 7.86, 24.18], [-0.08, 3.91, 24.2], [-8.9, 6.05, 24.18], [-6.26, 2.03, 24.77], [-7.93, 4.22, 24.95], [-7.77, 7.68, 25.1], [-2.29, 5.2, 40.79], [-1.19, 2.83, 40.19], [-6.53, 6.65, 40.55], [-1.54, 7.7, 40.02], [-7.37, 4.02, 40.23], [-8.99, 6.22, 39.83], [-4.52, 3.85, 39.85], [-10.48, 0.44, 39.86], [-5.82, 1.2, 39.6], [-9.94, 2.99, 39.4], [-4.08, 6.68, 39.44], [-0.12, 5.41, 39.22], [-3.29, 1.55, 39.06], [-6.28, 5.4, 38.14], [-2.43, 4.02, 38.02], [-7.62, 7.8, 37.95], [-0.56, 1.51, 37.84], [-7.52, 2.55, 38.16], [-1.93, 6.8, 37.46], [-8.94, 4.78, 37.57], [-10.32, 7.24, 37.32], [-5.11, 2.99, 37.1], [-11.39, 3.97, 37.05], [-4.87, 0.19, 37.07], [-4.15, 5.52, 36.7], [-9.5, 2.06, 36.46], [-2.62, 1.97, 36.06], [-7.98, 6.43, 35.74], [-7.19, 3.9, 35.44], [-0.75, 0.05, 35.42], [-7.15, 1.07, 35.38], [-1.86, 4.73, 35.35], [-3.21, 7.21, 34.9], [-10.13, 4.96, 34.94], [-4.7, 1.51, 34.56], [-0.11, 2.52, 34.59], [-4.54, 4.24, 34.47], [-9.74, 0.01, 34.41], [-5.87, 6.79, 34.12], [-8.92, 2.63, 33.72], [-0.55, 6.37, 33.32], [-8.1, 5.25, 33.03], [-1.87, 1.03, 32.97], [-6.3, 2.75, 32.85], [-1.71, 3.76, 32.88], [-7.71, 0.3, 32.5], [-3.2, 5.94, 32.53], [-4.55, 0.54, 32.1], [-10.69, 4.2, 32.06], [-5.67, 5.22, 32.02], [-10.65, 1.37, 32.0], [-9.89, 6.71, 31.67], [-3.89, 3.26, 31.47], [-8.36, 3.2, 30.91], [-2.3, 7.75, 30.69], [-1.31, 5.3, 30.45], [-6.5, 1.36, 30.41], [-1.37, 2.38, 30.36], [-7.51, 5.89, 30.34], [-8.86, 0.33, 29.7], [-4.49, 6.35, 29.9], [-10.34, 2.56, 29.24], [-5.88, 3.72, 29.33], [-10.09, 5.43, 29.33], [-4.09, 1.38, 29.3], [-0.14, 0.07, 29.09], [-3.22, 3.99, 28.97], [-6.36, 7.81, 28.23], [-2.35, 6.43, 27.99], [-8.05, 2.37, 27.89], [-0.65, 4.02, 27.92], [-7.41, 5.33, 27.83], [-1.95, 1.45, 27.5], [-8.87, 7.57, 27.01], [-10.74, 1.84, 26.78], [-4.96, 5.57, 27.12], [-11.25, 6.42, 26.98], [-5.52, 2.49, 26.86], [-4.12, 0.2, 26.83], [-9.54, 4.39, 26.61], [-3.05, 3.78, 26.53]], "relaxed_positions_A": [[-3.63, 3.76, 7.21], [-3.62, 0.18, 7.21], [-5.39, 5.92, 7.48], [-2.64, 1.97, 7.95], [-5.49, 7.85, 8.0], [-5.49, 3.98, 8.0], [-3.11, 5.92, 7.98], [-0.37, 1.97, 8.25], [-1.65, 4.49, 9.07], [-1.65, 7.34, 9.07], [-4.63, 4.36, 9.76], [-4.63, 7.46, 9.76], [-3.18, 1.97, 10.03], [-0.36, 5.91, 10.54], [-2.81, 7.87, 10.7], [-2.81, 3.96, 10.7], [-5.33, 1.97, 10.81], [-2.52, 5.92, 11.4], [-1.1, 3.38, 11.74], [-1.1, 0.57, 11.74], [-3.96, 3.41, 12.37], [-3.96, 0.53, 12.37], [-5.39, 5.92, 12.7], [-2.49, 1.97, 13.3], [-5.71, 0.0, 13.4], [-5.71, 3.94, 13.4], [-3.22, 5.92, 13.5], [-0.33, 1.97, 14.1], [-1.76, 4.48, 14.43], [-1.76, 7.36, 14.43], [-4.61, 4.48, 15.08], [-4.61, 7.36, 15.08], [-3.18, 1.97, 15.41], [-0.36, 5.92, 16.01], [-2.86, 0.0, 16.11], [-2.86, 3.94, 16.11], [-5.35, 1.97, 16.21], [-2.53, 5.92, 16.81], [-1.1, 3.41, 17.13], [-1.1, 0.53, 17.13], [-3.96, 3.41, 17.79], [-3.96, 0.53, 17.79], [-5.39, 5.92, 18.11], [-2.49, 1.97, 18.71], [-5.71, 0.0, 18.82], [-5.71, 3.94, 18.82], [-3.22, 5.92, 18.92], [-0.33, 1.97, 19.52], [-1.76, 4.48, 19.84], [-1.76, 7.36, 19.84], [-4.59, 4.49, 20.48], [-4.6, 7.32, 20.47], [-3.2, 1.97, 20.83], [-0.37, 5.93, 21.38], [-2.91, 0.01, 21.5], [-2.89, 3.93, 21.52], [-5.36, 2.01, 21.66], [-2.54, 5.91, 22.18], [-1.1, 3.37, 22.5], [-1.09, 0.49, 22.46], [-4.09, 3.42, 23.19], [-4.08, 0.56, 23.18], [-5.45, 5.96, 23.76], [-2.54, 1.97, 24.12], [-5.92, 0.08, 24.23], [-5.96, 3.96, 24.22], [-3.19, 5.95, 24.24], [-0.24, 1.93, 24.82], [-2.0, 4.18, 24.81], [-2.02, 7.66, 24.88], [-9.34, 3.76, 7.21], [-9.34, 0.18, 7.21], [-11.1, 5.92, 7.48], [-8.35, 1.97, 7.95], [-11.21, 7.85, 8.0], [-11.21, 3.98, 8.0], [-8.82, 5.92, 7.98], [-6.08, 1.97, 8.25], [-7.37, 4.49, 9.07], [-7.36, 7.34, 9.07], [-10.35, 4.36, 9.76], [-10.34, 7.46, 9.76], [-8.9, 1.97, 10.03], [-6.07, 5.91, 10.54], [-8.53, 7.87, 10.7], [-8.53, 3.96, 10.7], [-11.05, 1.97, 10.81], [-8.23, 5.92, 11.4], [-6.82, 3.38, 11.74], [-6.82, 0.57, 11.74], [-9.67, 3.41, 12.37], [-9.67, 0.53, 12.37], [-11.1, 5.92, 12.7], [-8.21, 1.97, 13.3], [0.0, 0.0, 13.4], [0.0, 3.94, 13.4], [-8.94, 5.92, 13.5], [-6.04, 1.97, 14.1], [-7.47, 4.48, 14.43], [-7.47, 7.36, 14.43], [-10.33, 4.48, 15.08], [-10.33, 7.36, 15.08], [-8.9, 1.97, 15.41], [-6.08, 5.92, 16.01], [-8.57, 0.0, 16.11], [-8.57, 3.94, 16.11], [-11.07, 1.97, 16.21], [-8.25, 5.92, 16.81], [-6.82, 3.41, 17.13], [-6.82, 0.53, 17.13], [-9.67, 3.41, 17.79], [-9.67, 0.53, 17.79], [-11.1, 5.92, 18.11], [-8.21, 1.97, 18.71], [0.0, 0.0, 18.82], [0.0, 3.94, 18.82], [-8.94, 5.92, 18.92], [-6.04, 1.97, 19.52], [-7.47, 4.48, 19.84], [-7.47, 7.36, 19.84], [-10.32, 4.5, 20.49], [-10.33, 7.38, 20.5], [-8.88, 1.97, 20.82], [-6.09, 5.9, 21.45], [-8.56, 0.04, 21.51], [-8.58, 3.92, 21.53], [-11.04, 1.94, 21.62], [-8.27, 5.93, 22.15], [-6.73, 3.62, 22.42], [-6.76, 0.42, 22.46], [-9.78, 3.31, 23.14], [-9.71, 0.45, 23.25], [-11.11, 5.89, 23.61], [-8.52, 1.97, 24.56], [-0.18, 7.86, 24.17], [-0.08, 3.91, 24.17], [-8.89, 6.07, 24.19], [-6.22, 2.04, 24.83], [-7.92, 4.23, 24.95], [-7.77, 7.69, 25.12], [-2.28, 5.14, 40.81], [-1.17, 2.78, 40.22], [-6.51, 6.59, 40.57], [-1.52, 7.65, 40.04], [-7.35, 3.97, 40.25], [-8.98, 6.17, 39.86], [-4.5, 3.79, 39.87], [-10.47, 0.39, 39.89], [-5.8, 1.15, 39.63], [-9.92, 2.93, 39.43], [-4.06, 6.62, 39.47], [-0.11, 5.35, 39.25], [-3.28, 1.5, 39.09], [-6.26, 5.34, 38.17], [-2.42, 3.97, 38.05], [-7.61, 7.75, 37.98], [-0.54, 1.45, 37.86], [-7.51, 2.5, 38.18], [-1.91, 6.75, 37.49], [-8.93, 4.73, 37.59], [-10.3, 7.19, 37.34], [-5.1, 2.93, 37.13], [-11.38, 3.91, 37.08], [-4.85, 0.14, 37.1], [-4.14, 5.46, 36.73], [-9.49, 2.01, 36.49], [-2.61, 1.91, 36.09], [-7.96, 6.38, 35.76], [-7.18, 3.84, 35.47], [-0.73, -0.01, 35.45], [-7.14, 1.02, 35.41], [-1.84, 4.68, 35.37], [-3.2, 7.15, 34.93], [-10.12, 4.91, 34.96], [-4.69, 1.45, 34.59], [-0.09, 2.46, 34.61], [-4.53, 4.18, 34.49], [-9.72, -0.05, 34.43], [-5.85, 6.73, 34.14], [-8.9, 2.58, 33.75], [-0.54, 6.31, 33.35], [-8.09, 5.2, 33.06], [-1.86, 0.97, 33.0], [-6.29, 2.7, 32.88], [-1.69, 3.7, 32.9], [-7.7, 0.25, 32.53], [-3.19, 5.89, 32.56], [-4.54, 0.48, 32.12], [-10.67, 4.15, 32.09], [-5.65, 5.16, 32.04], [-10.63, 1.32, 32.03], [-9.86, 6.66, 31.69], [-3.87, 3.19, 31.53], [-8.37, 3.18, 30.94], [-2.27, 7.71, 30.72], [-1.26, 5.25, 30.51], [-6.48, 1.33, 30.41], [-1.35, 2.34, 30.36], [-7.46, 5.91, 30.37], [-8.84, 0.34, 29.74], [-4.46, 6.32, 29.97], [-10.29, 2.51, 29.24], [-5.86, 3.72, 29.43], [-9.99, 5.51, 29.26], [-4.06, 1.35, 29.31], [-0.1, 0.07, 29.13], [-3.22, 3.94, 29.04], [-6.33, 7.69, 28.31], [-2.31, 6.41, 28.12], [-7.98, 2.33, 27.92], [-0.56, 4.01, 28.03], [-7.43, 5.22, 27.86], [-1.95, 1.42, 27.5], [-8.87, 7.53, 27.06], [-10.72, 1.8, 26.76], [-4.96, 5.47, 27.22], [-11.27, 6.39, 27.03], [-5.39, 2.41, 26.95], [-4.11, 0.07, 26.87], [-9.55, 4.32, 26.57], [-2.88, 3.85, 26.62]], "largest_force_eV_per_A": 0.013}, "run_times": ["structure search with the learned potential PET-MAD and D3 (221 atoms): 775 s on 16 vCPUs (AMD EPYC).", "r²SCAN+rVV10 potentials and edges of a bulk crystal in our DFT code (20 atoms): 13 s on 16 vCPUs (AMD EPYC).", "HSE06 band edges of a bulk crystal in our DFT code (20 atoms): 14 s on 60 vCPUs (AMD EPYC).", "r²SCAN+rVV10 relaxation of a slab in our DFT code, 7 runs (81 to 221 atoms): 149 to 2,007 s each on 16 vCPUs (AMD EPYC, Intel Xeon).", "r²SCAN+rVV10 single point of a slab in our DFT code, 3 runs (221 atoms): 412 to 544 s each on 60 vCPUs (Intel Xeon).", "r²SCAN+rVV10 single point of a slab in our DFT code, 4 runs (81 to 140 atoms): 189 to 320 s each on 16 vCPUs (Intel Xeon)."]}